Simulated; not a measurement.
{"film": "amorphous In–Zn oxide (In:Zn = 1:1)", "defect": "an oxygen vacancy", "series": "Oxygen vacancies in amorphous In–Zn oxide (In:Zn = 1:1), from site to site", "method": "Plane-wave PAW DFT in our DFT code, at the one k-point (¼, ¼, ¼) and at the film's own fixed lattice. r²SCAN found the structures, with the middle of a smooth cutoff at 330 eV in the searches and then at 540 eV. HSE06, DD-PBE0 and HISS are single points at those structures, at 510 eV. DD-PBE0 has 1/ε∞ = 0.248 of exact exchange, by the film's calculated ε∞, and HISS is a double range-separated hybrid. An even number of electrons was relaxed without spin, and then tested for a lower magnetic state in r²SCAN, but in the hybrids only at saddles with a narrow gap. \"HSE06, relaxed\" is no single point, but has each structure converged again in HSE06. At each charge DFT relaxed starting structures about the site, and for a full shell that stayed there a learned potential proposed more. The lowest form at the site was taken, which needn't be the lowest in the cell. Where hops were searched, it then settled, step by step, into any lower minimum that it reaches with its electrons kept, either over less than 0.2 eV or, if that minimum is no hop away, by a way no higher than its lowest hop. Values are for the settled form unless they say otherwise. A vacancy lies at that O site of the perfect film which is left over when all O are matched to those by the least movement, so it can move while trapped electrons stay on some of the same metals. An ionised one often settles at another site, and its main level then includes that move. Annealing, which wasn't done, would let an ionised one find lower sites and the glass close up further about it, and so raise its levels. A hop moves an O or H by over 1.5 Å to another site, or changes what an H is bonded to. It keeps any trapped electrons at every minimum and saddle on its way, and in r²SCAN has a barrier back of at least 0.15 eV. Its barrier is r²SCAN's highest saddle over the start, with no zero-point energy or correction for images. Where it has several, those within 0.1 eV of that one were tested too, and some lower ones, as where its prefactor is large. Its rate adds the waiting time over any of them that lengthens the wait by a quarter or more in some method. An untested one may still be the slowest. A rate is along that one way, and counts no time in any minimum but the start. A hop's end may fall further. A single hop may be undone, so these aren't the activation energies of diffusion. Climbing-image nudged elastic bands (NEBs) ran towards the likeliest neighbouring minima. A saddle was sought at each hump, and any that converged was relaxed down both sides, until saddles, or NEBs with no hump, joined the two ends, or a few rounds had run. The lowest hops found are given, with each sort of end in turn. Rates are from harmonic transition-state theory with quantum modes and no thermal expansion, times Skodje and Truhlar's tunnelling factor for a parabolic barrier. A prefactor is one saddle's rate divided by exp(−barrier/kT), so it includes the zero-point energy, which the barrier leaves out. Every method's rate has r²SCAN's prefactor, in which any other mode within 15 cm⁻¹ of zero counts as 15. The modes are the whole cell's, at the lower cutoff. Structures and charges are r²SCAN's. In, Ga and Zn count as bonded to O within 2.65, 2.35 and 2.5 Å, and to H within 2.45, 2.2 and 2.25. A bond to O is broken or made if it passes that by 0.15 Å on both sides. Coordinates are in Å from the O, the vacant site, the H or the middle of two H.", "film's_making": "The film is modelled by 7 cubic, periodic and stoichiometric cells of 162 atoms, with no surface and no hydrogen of their own. A learned potential cooled each from a melt, at 10 K/ps from 1,900 to 700 K, at no pressure. 5 more of this film's cells were dropped for beginning to crystallise. r²SCAN relaxed the cells to zero pressure, though a cube keeps a shear stress of about 1 GPa, and aged them: it put a vacancy (neutral, and +2) or a proton at each O, or a hydride beside each metal atom, relaxed, undid that and relaxed again, and kept any form that was over 0.04 eV lower with no O–O or metal–metal bond. A wider search can still find lower ones. A sputtered or ALD film isn't made so, and its structure may differ.", "known_errors": "At 34 sites r²SCAN's search was repeated with twice the effort and another seed. Of their 50 lowest barriers, 37 stayed within 0.05 eV. The rest moved by a median of 24%, and three several-fold, mostly as the defect began in another form. At the full cutoff and with opposite finite differences, 12 hops' r²SCAN prefactors moved by 0.08 of a decade (root mean square; 20%), but the harmonic approximation itself wasn't tested. Converged again in cells eight times as large, in r²SCAN at the lower cutoff, 61 barriers moved by 0.10 eV (root mean square; 12% of their mean), and most where the defect rearranges the film widely. Nine more had saddles whose filled level lay over r²SCAN's conduction edge or within 0.3 eV of it, and at least four of those ionised. Even with their electrons kept at the defect, the nine fell by 25% on average (17% in HSE06 at those structures), and two by over 75%. At the same structures, 31 r²SCAN barriers differed in VASP by 0.05 eV (root mean square; 6%). Against the RPA at the same structures, 36 barriers of defects with H were on average 12% lower in r²SCAN, and 7 to 8% in HSE06 and DD-PBE0, while HISS's scattered by 12%. For 24 of bare vacancies, the root mean square difference was 5% in HSE06 and DD-PBE0, 10% in r²SCAN and 14% in HISS. ", "lab_check": "We found no measured barrier or rate that is known to be this defect's, so these values are unchecked. Models of films' anneals and transistors' drift that were built on like calculations have missed their tests against measurements.", "cell": {"atoms": "In36 Zn36 O90", "side_Å": 12.82, "film's_density_g/cm³": 6.32}, "site": "cell 1, site 74 (In2Zn), an O that was chosen at random, apart from its cell's others", "charges": [{"charge": "+2", "start": {"vacant_O_site_in_the_perfect_film,_which_isn't_the_chosen_one": {"its_metals_(and_how_many_O_each_has)": "Zn at 2.05 Å (5 O), In at 2.07 Å (5 O), In at 2.14 Å (6 O)", "Bader_charge_e": -1.28, "electron's_potential_energy_over_the_mean_at_O_eV": 0.36}}, "search": "21 relaxations at neighbouring places, 42 NEBs and 40 saddles, after pooling with another search in this cell", "hops": [{"hop": "the vacancy moves", "saddles_on_the_way": 2, "at_the_highest": "a rearrangement on the way", "film's_change": {"furthest_move": "O by 1.61 Å", "move_over_0.5_Å": "8 O", "bonds_broken": "4 In–O and 3 Zn–O", "bonds_made": "5 In–O and 1 Zn–O"}, "saddle": {"its_unstable_mode_moves_most": "O", "moving_O's_metals": "In at 2.04 Å (5 O), In at 2.19 Å (6 O), Zn at 2.41 Å (4 O), In at 2.46 Å (6 O)", "atoms_within_3.5_Å_of_the_moving_O_xyz": "O 0.00 0.00 0.00; In -0.24 0.57 1.94; In 0.69 -1.81 -1.02; Zn 2.05 1.09 -0.62; In -2.27 -0.58 -0.75; O -0.83 -0.89 -2.32; O -1.18 -2.62 0.05; O 2.61 -0.70 -1.38; O 1.68 1.06 2.43; O 1.32 1.73 -2.33; O -0.33 2.88 1.40; Zn -0.29 0.83 -3.13; O -0.35 -1.31 3.13; Zn -0.49 -2.82 1.88", "imaginary_wavenumber_cm⁻¹": 129}, "end": {"metals_about_the_emptied_site": "In2Zn"}, "end_over_the_start_eV": {"r²SCAN": 0.04, "HSE06": 0.02, "DD-PBE0": 0.02, "HISS": 0.13, "HSE06, relaxed": -0.02}, "barrier_eV": {"r²SCAN": 0.27, "HSE06": 0.33, "DD-PBE0": 0.33, "HISS": 0.46, "HSE06, relaxed": 0.35}, "barrier's_range_across_methods": {"eV": 0.19, "percent_of_their_mean": 54}, "zero-point_change_eV": -0.04, "other_saddles_that_slow_it": [{"over_r²SCAN's_highest_eV": {"r²SCAN": 0.0, "HSE06": -0.05, "DD-PBE0": -0.05, "HISS": -0.1}, "imaginary_wavenumber_cm⁻¹": 65, "zero-point_change_eV": -0.01, "prefactor_THz": {"100 °C": 3.8, "250 °C": 3.7, "400 °C": 3.6}}], "rates": {"100 °C": {"prefactor_THz": 8.4, "log10_of_the_rate_per_second": {"r²SCAN": 8.7, "HSE06": 8.3, "DD-PBE0": 8.3, "HISS": 6.6, "HSE06, relaxed": 8.1}, "range_in_decades": 2.1}, "250 °C": {"prefactor_THz": 7.1, "log10_of_the_rate_per_second": {"r²SCAN": 9.7, "HSE06": 9.4, "DD-PBE0": 9.4, "HISS": 8.3, "HSE06, relaxed": 9.3}, "range_in_decades": 1.4}, "400 °C": {"prefactor_THz": 6.6, "log10_of_the_rate_per_second": {"r²SCAN": 10.3, "HSE06": 10.1, "DD-PBE0": 10.1, "HISS": 9.2, "HSE06, relaxed": 10.0}, "range_in_decades": 1.1}}, "notes": ["Its rates count the other saddle given too, while the barrier and the prefactor beside them are those of r²SCAN's highest alone. A height over it is from single points at both saddles, as the search left them, with spin tested only at a narrow gap. Relaxed HSE06 takes HSE06's."]}, {"hop": "the vacancy moves", "saddles_on_the_way": 2, "at_the_highest": "a rearrangement on the way", "film's_change": {"furthest_move": "O by 2.02 Å", "move_over_0.5_Å": "7 O and 4 Zn", "bonds_broken": "6 In–O and 5 Zn–O", "bonds_made": "6 In–O and 5 Zn–O"}, "saddle": {"its_unstable_mode_moves_most": "Zn", "moving_O's_metals": "Zn at 1.90 Å (4 O), Zn at 2.02 Å (4 O), In at 2.11 Å (5 O)", "atoms_within_3.5_Å_of_the_moving_O_xyz": "O 0.00 0.00 0.00; Zn 0.98 0.48 1.56; Zn 0.78 1.20 -1.43; In -2.06 0.25 0.38; Zn 0.08 -2.58 -0.27; Zn 2.65 -1.08 -0.68; O -0.21 0.83 -2.99; O -2.72 -0.01 -1.51; O 1.88 -2.49 0.48; Zn -1.47 -0.60 -2.80; O -2.34 -1.51 1.63; O -0.77 -2.37 -2.05; O 2.65 0.70 -1.80; O 0.47 2.31 2.33; O 2.84 1.09 1.34; O 0.75 -0.52 3.20; O -2.05 2.54 0.65; O 0.67 3.16 -1.03", "imaginary_wavenumber_cm⁻¹": 52}, "end": {"metals_about_the_emptied_site": "In3Zn"}, "end_over_the_start_eV": {"r²SCAN": -0.04, "HSE06": 0.06, "DD-PBE0": 0.06, "HISS": 0.34}, "barrier_eV": {"r²SCAN": 0.54, "HSE06": 0.53, "DD-PBE0": 0.53, "HISS": 0.61}, "barrier's_range_across_methods": {"eV": 0.08, "percent_of_their_mean": 15}, "zero-point_change_eV": -0.03, "rates": {"100 °C": {"prefactor_THz": 23.0, "log10_of_the_rate_per_second": {"r²SCAN": 6.0, "HSE06": 6.2, "DD-PBE0": 6.2, "HISS": 5.1}, "range_in_decades": 1.1}, "250 °C": {"prefactor_THz": 21.0, "log10_of_the_rate_per_second": {"r²SCAN": 8.1, "HSE06": 8.2, "DD-PBE0": 8.2, "HISS": 7.4}, "range_in_decades": 0.8}, "400 °C": {"prefactor_THz": 20.0, "log10_of_the_rate_per_second": {"r²SCAN": 9.2, "HSE06": 9.3, "DD-PBE0": 9.3, "HISS": 8.7}, "range_in_decades": 0.6}}, "notes": ["At the saddle, relaxing in HSE06 led to another structure, with a move of 0.6 Å, so that has no value.", "At the end, relaxing in HSE06 led to another structure, with a move of 0.9 Å, so that has no value."]}, {"hop": "the vacancy moves", "saddles_on_the_way": 1, "film's_change": {"furthest_move": "O by 2.34 Å", "move_over_0.5_Å": "6 O and 2 Zn", "bonds_broken": "4 In–O and 2 Zn–O", "bonds_made": "2 In–O and 1 Zn–O"}, "saddle": {"its_unstable_mode_moves_most": "O", "moving_O's_metals": "Zn at 1.87 Å (4 O), Zn at 1.95 Å (4 O), In at 2.05 Å (5 O)", "atoms_within_3.5_Å_of_the_moving_O_xyz": "O 0.00 0.00 0.00; Zn 0.56 -1.72 -0.46; Zn -1.32 0.52 1.33; In 0.80 1.82 -0.52; O -1.04 2.49 0.70; O -2.81 -0.54 0.66; O -0.83 -2.87 0.36; O 1.94 1.14 -2.11; O 2.40 2.15 0.68; O 0.92 -2.15 -2.36; In -2.41 -2.16 -0.86; O 2.17 -2.52 0.36", "imaginary_wavenumber_cm⁻¹": 89}, "end": {"metals_about_the_emptied_site": "In2Zn2"}, "end_over_the_start_eV": {"r²SCAN": 0.28, "HSE06": 0.25, "DD-PBE0": 0.25, "HISS": 0.23, "HSE06, relaxed": 0.24}, "barrier_eV": {"r²SCAN": 0.64, "HSE06": 0.56, "DD-PBE0": 0.56, "HISS": 0.51, "HSE06, relaxed": 0.55}, "barrier's_range_across_methods": {"eV": 0.13, "percent_of_their_mean": 23}, "zero-point_change_eV": 0.04, "rates": {"100 °C": {"prefactor_THz": 1.6, "log10_of_the_rate_per_second": {"r²SCAN": 3.6, "HSE06": 4.7, "DD-PBE0": 4.6, "HISS": 5.4, "HSE06, relaxed": 4.8}, "range_in_decades": 1.8}, "250 °C": {"prefactor_THz": 2.0, "log10_of_the_rate_per_second": {"r²SCAN": 6.2, "HSE06": 6.9, "DD-PBE0": 6.9, "HISS": 7.4, "HSE06, relaxed": 7.0}, "range_in_decades": 1.3}, "400 °C": {"prefactor_THz": 2.1, "log10_of_the_rate_per_second": {"r²SCAN": 7.6, "HSE06": 8.2, "DD-PBE0": 8.1, "HISS": 8.5, "HSE06, relaxed": 8.2}, "range_in_decades": 1.0}}}, {"hop": "the vacancy moves", "saddles_on_the_way": 1, "film's_change": {"furthest_move": "O by 3.02 Å", "move_over_0.5_Å": "6 O and 3 Zn", "bonds_broken": "3 In–O and 4 Zn–O", "bonds_made": "3 In–O and 3 Zn–O"}, "saddle": {"its_unstable_mode_moves_most": "O", "moving_O's_metals": "Zn at 2.04 Å (4 O), Zn at 2.24 Å (4 O), In at 2.25 Å (5 O), Zn at 2.37 Å (5 O), In at 2.46 Å (5 O)", "atoms_within_3.5_Å_of_the_moving_O_xyz": "O 0.00 0.00 0.00; Zn 0.30 0.54 1.94; Zn -2.00 1.00 -0.11; In -0.99 -1.98 -0.40; Zn 1.87 -1.43 0.24; In -0.28 0.66 -2.35; O -1.95 -0.48 -1.51; O 2.24 -0.01 1.61; O 0.39 2.50 1.29; In 2.18 1.85 0.27; O -1.13 2.35 -1.27; O 0.48 -2.70 0.96; O 2.11 -1.93 -1.69", "imaginary_wavenumber_cm⁻¹": 79}, "end": {"metals_about_the_emptied_site": "InZn3"}, "end_over_the_start_eV": {"r²SCAN": 0.48, "HSE06": 0.46, "DD-PBE0": 0.46, "HISS": 0.48, "HSE06, relaxed": 0.44}, "barrier_eV": {"r²SCAN": 0.88, "HSE06": 0.92, "DD-PBE0": 0.92, "HISS": 1.09, "HSE06, relaxed": 0.92}, "barrier's_range_across_methods": {"eV": 0.21, "percent_of_their_mean": 22}, "zero-point_change_eV": -0.05, "rates": {"100 °C": {"prefactor_THz": 35.0, "log10_of_the_rate_per_second": {"r²SCAN": 1.6, "HSE06": 1.2, "DD-PBE0": 1.1, "HISS": -1.2, "HSE06, relaxed": 1.1}, "range_in_decades": 2.8}, "250 °C": {"prefactor_THz": 30.0, "log10_of_the_rate_per_second": {"r²SCAN": 5.0, "HSE06": 4.6, "DD-PBE0": 4.6, "HISS": 3.0, "HSE06, relaxed": 4.6}, "range_in_decades": 2.0}, "400 °C": {"prefactor_THz": 28.0, "log10_of_the_rate_per_second": {"r²SCAN": 6.8, "HSE06": 6.6, "DD-PBE0": 6.5, "HISS": 5.3, "HSE06, relaxed": 6.5}, "range_in_decades": 1.6}}}]}, {"charge": "0", "start": {"vacant_O_site_in_the_perfect_film": {"its_metals_(and_how_many_O_each_has)": "Zn at 1.96 Å (4 O), In at 2.02 Å (5 O), In at 2.14 Å (6 O)", "Bader_charge_e": -1.28, "electron's_potential_energy_over_the_mean_at_O_eV": 0.35}, "trapped_electrons": {"of_the_highest_filled_level": "In with 3 O has 32% (and gains 0.91 e), Zn with 4 O has 5% (and gains 0.07 e)", "closest_of_those_metals": "In–Zn at 3.20 Å, against 3.48 in the perfect film"}}, "search": "13 relaxations at neighbouring places, 17 NEBs and 17 saddles", "ionising": "It can give electrons to the conduction band. In r²SCAN the lowest such way found has its top 0.48 eV over the start. That is only an upper bound, and has no rate, since the band lies well over its true edge at this k-point. That way is lower than any hop that was found at this charge, so in r²SCAN it would probably ionise first.", "hops": [{"hop": "the vacancy moves", "saddles_on_the_way": 1, "film's_change": {"furthest_move": "O by 2.84 Å", "move_over_0.5_Å": "5 O", "bonds_broken": "2 In–O and 1 Zn–O", "bonds_made": "2 In–O and 1 Zn–O"}, "saddle": {"its_unstable_mode_moves_most": "O", "moving_O's_metals": "Zn at 1.87 Å (4 O), In at 2.16 Å (5 O), In at 2.35 Å (4 O)", "atoms_within_3.5_Å_of_the_moving_O_xyz": "O 0.00 0.00 0.00; Zn 0.11 1.25 -1.39; In -1.98 -0.17 0.85; In 1.28 1.31 1.47; O -0.93 1.64 1.90; In 1.87 -2.37 -0.39; O 1.67 -2.05 1.57; O 1.62 -1.57 -2.33; O -0.18 -3.12 -0.90; O 1.44 1.06 -2.91; O -1.23 1.83 -2.69", "imaginary_wavenumber_cm⁻¹": 90}, "end": {"trapped_electrons": {"of_the_highest_filled_level": "In with 3 O has 26% (and gains 0.77 e), Zn with 3 O has 13% (and gains 0.28 e)", "closest_of_those_metals": "In–Zn at 2.91 Å, against 3.34 in the perfect film"}, "metals_about_the_emptied_site": "In2Zn"}, "end_over_the_start_eV": {"r²SCAN": -0.1, "HSE06": -0.1, "DD-PBE0": -0.1, "HISS": -0.12, "HSE06, relaxed": -0.12}, "barrier_eV": {"r²SCAN": 1.17, "HSE06": 1.36, "DD-PBE0": 1.43, "HISS": 1.75}, "barrier's_range_across_methods": {"eV": 0.58, "percent_of_their_mean": 41}, "zero-point_change_eV": -0.02, "rates": {"100 °C": {"prefactor_THz": 8.4, "log10_of_the_rate_per_second": {"DD-PBE0": -6.3}}, "250 °C": {"prefactor_THz": 8.3, "log10_of_the_rate_per_second": {"DD-PBE0": -0.8}}, "400 °C": {"prefactor_THz": 8.2, "log10_of_the_rate_per_second": {"DD-PBE0": 2.2}}}, "notes": ["At the saddle, in relaxed HSE06, the electrons lie in the conduction band, so there is no value.", "At the saddle, in r²SCAN, HSE06 and HISS, the highest filled level lies over the conduction edge or within 0.3 eV of it, so in a larger cell the band may take its electrons.", "At the saddle, the program warns of gap_may_close in HSE06, DD-PBE0 and relaxed HSE06."]}]}], "note_on_the_runs": "A run of rough relaxations has up to four, with the time of all and the steps of the longest.", "run_times": ["rough r²SCAN relaxations of a search, in our DFT code, 10 runs (161 atoms): 98 to 421 s each on 8 vCPUs (AMD EPYC, Intel Xeon).", "rough r²SCAN bands, with their saddles and descents, in our DFT code, 59 runs (161 atoms): 90 to 1,478 s each on 8 vCPUs (AMD EPYC, Intel Xeon).", "r²SCAN saddle search and single point, in our DFT code, 6 runs (161 atoms): 207 to 502 s each on 8 vCPUs (AMD EPYC, Intel Xeon).", "a rough r²SCAN saddle and its descents, in our DFT code, 2 runs (161 atoms): 317 to 356 s each on 4 vCPUs (AMD EPYC).", "single points in HSE06, DD-PBE0, HISS, with the search for lower states, in our DFT code, 5 runs (161 atoms): 36 to 94 s each on one H100.", "HSE06 saddle search and single point, in our DFT code, 3 runs (161 atoms): 26 to 46 s each on one H100.", "r²SCAN relaxation and single point, in our DFT code, 6 runs (161 atoms): 185 to 458 s each on 8 vCPUs (AMD EPYC).", "single points in HSE06, DD-PBE0, HISS, with the search for lower states, in our DFT code, 5 runs (161 atoms): 34 to 36 s each on one H200.", "HSE06 relaxation and single point, in our DFT code, 3 runs (161 atoms): 19 to 27 s each on one H200.", "the whole cell's rough r²SCAN force constants, by finite differences, in our DFT code, 3 runs (161 atoms): 148 to 158 s each on one H200.", "the whole cell's rough r²SCAN force constants, by finite differences, in our DFT code, 5 runs (161 atoms): 162 to 216 s each on one H100.", "HSE06 saddle search and single point, in our DFT code, 2 runs (161 atoms): 27 to 44 s each on one H200.", "HSE06 relaxation and single point, in our DFT code, 2 runs (161 atoms): 22 s each on one H100.", "single points in r²SCAN, HSE06, DD-PBE0, HISS, with the search for lower states, in our DFT code, 2 runs (161 atoms): 38 to 49 s each on one H100."]}